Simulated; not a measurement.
{"title": "Ordered monolayers of R–Si(OH)₃ (R = benzyl) on β-Si₃N₄(0001) with 6.0 OH and 6.0 NH per nm²", "method": "Plane-wave PAW DFT in VASP 6.6.1, at 0 K with no vibrations. rev-vdW-DF2 relaxed the structures, and r²SCAN+rVV10, optB88-vdW and BEEF-vdW are single points on those. The three vdW-DFs use VASP's recommended PAW datasets at 500 eV, and r²SCAN+rVV10 harder ones at 600 eV. The single points have real-space projectors, a dipole correction and on a metal a finer mesh of k-points than the relaxations. Smearing is Gaussian, of 0.15 eV on a metal and otherwise 0.03, and energies are extrapolated to none. At each density, rigid molecules with extended chains were packed from random starts, the learned potential PET-MAD-S with D3 relaxed and varied the best of those, and DFT relaxed the lowest few. The free molecule is the lowest of up to four conformers, with its chain extended.", "known_errors": "This kind of calculation missed our marks against measured monolayers, each of which was compared at its measured density, or else at the one with the lowest energy per molecule. For 33 layers the change of work function was off by 0.5 to 0.6 eV (69 to 87%, by the functional), mostly too negative, which is about as poor as guessing one value. Only 8 of those were measured from a clean face, and there rev-vdW-DF2 was off by 0.4 eV (56%). The tilts of 22 were off by 23° (109%), mostly too large. The thicknesses of 13 were off by 18%, and the densities of 18 by 19%, both mostly too small. The energies are unchecked. A second, harder search of 55 random layers found a packing over 0.1 eV lower for 3 of them, by up to 0.3 eV (16%). It moved their changes of work function, which depend strongly on the packing, by about 0.14 eV (12%) on average, and by up to 1.6 eV. Finer k-points moved 16 layers' energies by at most 0.02 eV (0.3% on average). The layer is a perfect crystal with at most three molecules in its cell, on a flat face. So small a cell can space the heads unevenly, which overstates a layer's crowding. A real layer has disordered chains, domains and pinholes, and may rebuild the face, as thiolates do on Cu, Ag and Au by binding adatoms. The search started from the stated form of the head, with acidic protons free to move, so another form may be lower. No barrier to forming the layer, or to its falling apart, was calculated. The energies leave out the entropy that a gas loses on binding, and any solvent, so they don't by themselves say which density forms. Its silanols aren't condensed with each other, as a real silane layer's partly are.", "face": {"name": "β-Si₃N₄(0001) with 6.0 OH and 6.0 NH per nm²", "made": "The slab was cut from the bulk crystal, with five atomic planes. Its lowest layers are held at the bulk's places, and their cut bonds are capped with H. Its top was annealed with the learned potential PET-MAD-S 1.6, and r²SCAN+rVV10 then chose among several forms. It keeps the lattice constants of r²SCAN+rVV10, and was relaxed again in each layer's own cell.", "caveat": "The crystal's own narrow channels run straight through the slab, to its held back. Its lowest empty level lies at its back.", "known_error": "The values are for the face as it was prepared, unless a doubt says otherwise."}, "molecule": {"formula": "C₇H₁₀O₃Si", "smiles": "O[Si](O)(O)Cc1ccccc1", "R": "benzyl"}, "equation": "O–H* + R–Si(OH)₃ → O–Si(OH)₂R* + H₂O", "notation": "* marks what is on the face, and a negative energy is downhill from the clean face and the gas. A tilt is from the face's normal, and the thickness runs from the clean face's highest atom to each molecule's highest, both other than H, and is averaged over the cell's molecules. The change of work function is that of the vacuum level over the face, against that under the slab. It leaves out band bending.", "layers": [{"molecules_per_nm²": 4.0, "area_per_molecule_Å²": 25.0, "molecules_in_the_cell": 2, "k_points": "3×3", "energy_per_area_in_rev-vdW-DF2_eV_per_nm²": -3.2, "tilt_of_each_tail_degrees": [22, 36], "thickness_Å": 6.7, "each_molecule's_bonds_to_the_face_Å": ["Si–O 1.65", "Si–O 1.64"], "packings_relaxed_with_the_potential": 80, "DFT's_other_packings_above_it_eV_per_molecule": [0.05, 0.06]}, {"molecules_per_nm²": 2.0, "area_per_molecule_Å²": 50.0, "molecules_in_the_cell": 1, "k_points": "3×3", "energy_per_area_in_rev-vdW-DF2_eV_per_nm²": -1.8, "tilt_of_each_tail_degrees": [74], "thickness_Å": 4.1, "each_molecule's_bonds_to_the_face_Å": ["Si–O 1.63"], "packings_relaxed_with_the_potential": 80, "DFT's_other_packings_above_it_eV_per_molecule": [0.06, 0.08]}], "between_the_densities": {"molecules_per_nm²_with_the_lowest_energy_per_molecule": {"rev-vdW-DF2": 2.0, "r²SCAN+rVV10": 2.0, "optB88-vdW": 2.0, "BEEF-vdW": 2.0}, "one_density_is_within_0.05_eV_of_the_lowest_in_every_method": true, "note": "An added molecule's energy is a small difference between two layers, which magnifies their errors several times."}, "structure_of_one_layer": {"molecules_per_nm²": 4.0, "cell_Å": [[6.579, 3.798, 0.0], [-6.579, 3.798, 0.0], [0.0, 0.0, 36.0]], "atoms_Å": ["Si 1.52 2.21 2.20 held", "H 1.97 1.46 1.00 held", "Si 3.91 4.01 2.20 held", "H 4.33 4.77 1.00 held", "Si 1.15 5.18 2.20 held", "H 0.28 5.16 1.00 held", "N 2.19 3.80 2.20 held", "N -0.20 2.39 2.20 held", "H -0.66 2.73 1.36 held", "N -1.97 6.22 2.20 held", "H -2.03 5.66 1.36 held", "N -4.41 2.78 2.20 held", "H -3.89 3.00 1.36 held", "Si -1.52 5.39 3.65 held", "Si -3.91 3.59 3.65 held", "Si -1.15 2.42 3.65 held", "N -2.19 3.80 3.65 held", "N 0.20 5.20 3.65 held", "N 1.97 1.37 3.65 held", "N 4.41 4.82 3.65 held", "Si 1.51 2.20 5.12", "Si 3.91 4.00 5.12", "Si 1.16 5.18 5.11", "N 2.19 3.80 5.13", "N -0.22 2.39 5.11", "N -1.96 6.21 5.11", "N -4.40 2.79 5.10", "Si -1.50 5.39 6.59", "Si -3.91 3.59 6.57", "Si -1.16 2.40 6.58", "N -2.19 3.80 6.65", "N 0.22 5.22 6.57", "N 1.95 1.37 6.59", "N 4.41 4.79 6.60", "Si 1.51 2.21 8.05", "Si 3.90 4.00 8.07", "Si 1.18 5.15 8.02", "N 2.20 3.78 8.14", "N -0.18 2.42 7.98", "H -0.62 2.93 8.74", "N -1.97 6.24 8.02", "H -2.23 5.57 8.76", "N -4.37 2.71 7.97", "H -3.61 2.73 8.66", "O 1.84 1.47 9.50", "O 4.27 4.84 9.44", "O 0.33 5.15 9.46", "H -0.40 5.80 9.57", "Si -1.66 0.95 10.95", "O -0.96 -0.53 11.08", "O -0.58 2.21 11.12", "C -2.91 1.25 12.31", "C -2.59 0.71 13.69", "C -3.63 0.21 14.49", "C -3.38 -0.24 15.79", "C -2.09 -0.19 16.31", "C -1.05 0.31 15.53", "C -1.30 0.75 14.23", "H 0.00 -0.54 11.34", "H 0.23 2.17 10.56", "H -3.91 0.91 12.00", "H -3.01 2.34 12.41", "H -4.64 0.17 14.08", "H -4.20 -0.64 16.39", "H -1.89 -0.55 17.32", "H -0.04 0.37 15.93", "H -0.48 1.18 13.63", "Si -4.00 4.43 10.70", "O -4.91 3.11 11.10", "O -2.51 4.05 10.08", "C -3.89 5.45 12.24", "C -3.26 4.76 13.43", "C -4.05 4.05 14.35", "C -3.49 3.50 15.50", "C -2.12 3.62 15.74", "C -1.32 4.28 14.81", "C -1.88 4.84 13.66", "H -5.14 2.40 10.44", "H -1.79 3.67 10.63", "H -4.90 5.81 12.50", "H -3.29 6.33 11.98", "H -5.12 3.95 14.16", "H -4.12 2.95 16.20", "H -1.68 3.19 16.64", "H -0.24 4.38 14.99", "H -1.25 5.40 12.95"]}, "run_times": ["rev-vdW-DF2 relaxation of a molecule in VASP, with the learned potential PET-MAD-S choosing the steps, 3 runs (21 atoms): 445 to 643 s each on 32 vCPUs (AMD EPYC, Intel Xeon).", "single points of a molecule in VASP, in rev-vdW-DF2, optB88-vdW, BEEF-vdW (21 atoms): 309 s on 32 vCPUs (AMD EPYC).", "single points of a molecule in VASP, in r²SCAN+rVV10 (21 atoms): 281 s on 32 vCPUs (AMD EPYC).", "rev-vdW-DF2 relaxation of a molecule in VASP, with the learned potential PET-MAD-S choosing the steps (3 atoms): 206 s on 8 vCPUs (AMD EPYC).", "single points of a molecule in VASP, in rev-vdW-DF2, optB88-vdW, BEEF-vdW (3 atoms): 410 s on 8 vCPUs (AMD EPYC).", "single points of a molecule in VASP, in r²SCAN+rVV10 (3 atoms): 295 s on 8 vCPUs (AMD EPYC).", "search over packings with the learned potential PET-MAD-S and D3 (86 atoms): 542 s on 32 vCPUs (Intel Xeon).", "rev-vdW-DF2 relaxation in VASP, with the learned potential PET-MAD-S choosing the steps, 6 runs (68 to 86 atoms): 326 to 672 s each on 32 vCPUs (AMD EPYC, Intel Xeon).", "rev-vdW-DF2 relaxation in VASP, with the learned potential PET-MAD-S choosing the steps, 3 runs (50 atoms): 365 to 2,670 s each on 16 vCPUs (Intel Xeon).", "single points in VASP, in rev-vdW-DF2, optB88-vdW, BEEF-vdW, 2 runs (68 to 86 atoms): 261 to 376 s each on 32 vCPUs (AMD EPYC, Intel Xeon).", "single points in VASP, in r²SCAN+rVV10, 3 runs (50 to 86 atoms): 429 to 600 s each on 32 vCPUs (AMD EPYC, Intel Xeon).", "single points in VASP, in rev-vdW-DF2, with spin, 2 runs (68 to 86 atoms): 369 s each on 32 vCPUs (AMD EPYC).", "single points in VASP, in rev-vdW-DF2, optB88-vdW, BEEF-vdW (50 atoms): 717 s on 16 vCPUs (AMD EPYC).", "search over packings with the learned potential PET-MAD-S and D3 (68 atoms): 490 s on 16 vCPUs (AMD EPYC)."]}